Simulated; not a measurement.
{"formula": "NaRa4CuO4(CO3)2", "space_group": "I-42m", "property": "magnetic ground state among collinear orders", "method": {"name": "r²SCAN", "program": "dft", "known_error": "On insulators without a U in our tests, it told rightly whether a magnet has a net moment or is an antiferromagnet in 124 of 135, missed measured ordered moments by 0.4 μB on average, and gave an order to 9 of 22 that really have none."}, "notes": ["The values leave out spin–orbit coupling.", "Nearly all the compounds of Ra from which the hull is built are copies of like elements' compounds, so a missing competing phase is likelier than usual.", "In our tests on oxides and fluorides of Cu or Ag that is beyond divalent, the gap in r²SCAN was typically 45 to 65% narrower than HSE06's, which may itself be too wide."], "values": {"magnetic_order": "none", "kind_of_order_is_decided_in_this_method": true, "net_moment_μB_per_formula_unit": 0.0}, "structure": {"cell": {"a": 5.943, "c": 15.809}, "sites": [["Na", "2a", 0, 0, 0], ["Ra", "8h", 0, 0.5, 0.1186], ["Cu", "2b", 0, 0, 0.5], ["C", "4e", 0, 0, 0.2286], ["O", "4e", 0, 0, 0.1462], ["O", "8i", 0.134, 0.134, 0.2676], ["O", "8i", 0.2202, 0.2202, 0.5015]], "relaxed_in": "r²SCAN", "starting_structure": "a guess, made by putting other elements into another crystal's structure, with its cell estimated from like compounds, by learned potentials and a fit to DFT's volumes"}, "ground_state": {"method": "r²SCAN", "program": "dft", "energy_above_hull_meV_per_atom": 0}, "notes_on_the_results": {"notes": ["No moments survive from a start with parallel spins."]}}